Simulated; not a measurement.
{"what": "One Ar atom of 50 eV hits a rearranged form of amorphous Si₃N₄ with F and NH, at 75° from the normal, as an ion from a plasma would", "aimed_at": "point 1 of an evenly scattered sequence, travelling at 198° from the x axis", "series": "Other records change one of the energy, the projectile, the angle, the aim and the surface.", "method": "Born–Oppenheimer dynamics on r²SCAN forces from plane-wave PAW DFT in VASP, at a cutoff of 400 eV, with the PAW files Si_GW, N_GW_new, H_GW, F_GW_new and Ar_GW, the Γ point, Gaussian smearing of 0.08 eV and no dipole correction. Our script moved the atoms by velocity Verlet, with a varying time step. The slab was relaxed in r²SCAN, to forces of 0.02 eV/Å, and starts at rest, with no thermal or zero-point motion. The Ar arrives as a neutral atom with 50 eV far from the surface, and stands for an ion that has been neutralised on its way in. The atoms at the slab's back are on weak springs, with friction and a mass of at least 16 daltons, so that they take up the shock as a deep solid would. Atoms over 6.1 Å to the side of the first contact have a weaker friction, which takes up what would have spread sideways, unless the projectile has touched them or they're off their sites. Spin-polarised states are tried as atoms come loose. They're also tried every 70 steps while a bond is broken. If a trial's state is lower, and the atom or group that gains the moment is loose, that gets the difference back as motion, having been pulled back by too high a state. Otherwise the difference is lost. Whatever comes clear of the slab is taken out of the cell, and its energy is corrected for the rest of its way by calculating it and the slab apart. The run ends 60 fs after the last atom had 1 eV or was on its way out, or at a limit of time or steps. It goes on for up to 510 fs after the hardest collision while a halogen, or a projectile heavier than He, is driven in and most of the energy is potential, since it may then rebound. If a bond has changed, an atom other than H is over 2 Å from its place, or the slab has gained or lost an atom, it's then relaxed with its back held, which is a sudden quench.", "surface": "The slab was cut from a glass that learned NEP potentials quenched from the melt, and that r²SCAN+rVV10 relaxed to zero stress. Its lower part is held, and the cut bonds there are capped with H. The learned PET-MAD-S 1.6 annealed both the glass and the slab's top, and r²SCAN+rVV10 then chose among several forms. This is one patch of 1.2 nm² of one glass, whose sites differ from each other and from other patches'. Its top has tetrahedra that share an edge, which may be unusually reactive. All that, and any count in its name, describes the surface as it was first made. A further search with nothing added, on learned potentials and then in DFT, found a rearranged form, which is the start here. Its energy against the first, in eV a cell, is -0.44 in r²SCAN+rVV10, -0.82 in RPBE and -0.46 in rev-vdW-DF2. Back bonds broken: 2 Si–N. New ones: 2 Si–N. Pairs of tetrahedra that share an edge, which may be unusually reactive: 6, against 5 at first. A real surface needn't have this form. For this impact it was repeated sideways, to 2 times the area. The cell is Si₆₂N₈₂F₁₀H₃₆, over 233 Å², and 8.8 Å thick. Here only 54 atoms count as its back, and the rest are free.", "known_errors": "This is one trajectory, and no yield or mean. The first collision changes smoothly with the aim and the energy, but what leaves and what damage stays can change wholly with a shift of a few tenths of an Å, as a real surface's vibrations would bring. The surface is undamaged, where one under a plasma is soon disordered. The electrons stay in their ground state, so an ion's neutralisation energy and any heating of the electrons are left out. Along the part of its path that lies no more than 1 Å outside the slab, Lindhard and Scharff's formula puts the projectile's loss to them at 7.5 eV (15% of its energy), which is only a rough guide for so slow an atom, and ignores the slab's gap, which should lessen it. The usual cells' sizes and frictions were tested with the learned potential NEP89 and a ZBL repulsion, on 780 impacts of Ar at 25 to 75 eV on 13 surfaces, against cells of about 800 to 1,500 atoms, which for the amorphous ones were wider but no deeper. The projectile's fate was the same in 97%, and the energy that it kept differed by a mean 0.4% of the impact's. Where either cell lost an atom off its top, both lost as many in about 70%. The counts of broken bonds differed by 28% of their mean. This sort of impact hasn't been checked against measurements.", "depths": "Depths count down from the host's top, which is the highest atom of its own elements in the slab at rest, outside any loose molecule, and are negative above that. Bonds are judged by distance.", "first_atoms_near_the_line_of_flight_in_r²SCAN": [{"atom": "F", "depth_Å": 0.37, "off_the_line_by_Å": 1.95, "bonded_to": "1 Si", "its_shortest_bond_Å": 1.6, "Bader_charge_e": -0.85}, {"atom": "H", "depth_Å": -0.65, "off_the_line_by_Å": 1.99, "bonded_to": "1 N", "its_shortest_bond_Å": 1.01, "Bader_charge_e": 0.51}, {"atom": "F", "depth_Å": 0.33, "off_the_line_by_Å": 0.86, "bonded_to": "1 Si", "its_shortest_bond_Å": 1.6, "Bader_charge_e": -0.85}, {"atom": "H", "depth_Å": 0.99, "off_the_line_by_Å": 0.54, "bonded_to": "1 N", "its_shortest_bond_Å": 1.02, "Bader_charge_e": 0.54}], "outcome_in_r²SCAN": "The Ar is reflected, and keeps 40.84 eV (81.7% of its energy). Nothing else leaves within 256 fs. No bond is left broken or new.", "the_trajectory_in_r²SCAN": {"fs": 256, "steps": 234, "the_projectile's_greatest_depth_Å": -0.78, "its_closest_approaches_Å": {"F": 1.64, "H": 1.93, "N": 2.77, "Si": 3.06}, "what_came_clear": [{"what": "Ar", "through": "the top", "clear_after_fs": 132, "kinetic_energy_far_away_eV": 40.84, "degrees_from_the_normal": 81, "turned_by_degrees": 26, "cost_of_the_rest_of_its_way_when_taken_out_eV": 0.03}], "greatest_kinetic_energy_of_one_of_the_slab's_atoms_eV": {"Si": {"in_the_trajectory": 3.44, "from_a_head-on_collision_of_two_free_atoms": 48.48}, "N": {"in_the_trajectory": 0.67, "from_a_head-on_collision_of_two_free_atoms": 38.44}, "F": {"in_the_trajectory": 3.93, "from_a_head-on_collision_of_two_free_atoms": 43.68}, "H": {"in_the_trajectory": 0.07, "from_a_head-on_collision_of_two_free_atoms": 4.8}}, "where_the_energy_is_at_the_end_eV": {"the_motion_of_all_that_left": 40.84, "the_motion_of_all_that_stayed": 1.56, "potential_energy": 4.43, "taken_up_by_friction": 2.85, "lost_by_the_total's_error": 0.32}, "some_steps": {"columns": ["fs", "the projectile's depth, Å", "its kinetic energy, eV", "its nearest atom, Å", "the slab's kinetic energy, eV", "the potential energy, eV"], "rows": [[0.8, -3.24, 50.01, "H 3.09", 0.0, -0.01], [5.0, -3.07, 49.96, "H 2.80", 0.0, 0.03], [9.2, -2.9, 49.91, "H 2.65", 0.0, 0.07], [13.4, -2.73, 49.9, "H 2.67", 0.0, 0.08], [17.6, -2.57, 49.93, "H 2.84", 0.0, 0.03], [21.8, -2.41, 49.95, "H 3.13", 0.0, 0.0], [25.9, -2.24, 49.95, "H 3.23", 0.0, 0.0], [30.1, -2.08, 49.9, "F 2.98", 0.0, 0.03], [55.5, -1.27, 49.29, "F 2.87", 0.38, 0.22], [76.8, -0.79, 40.39, "F 1.64", 2.21, 7.22], [100.2, -1.07, 40.78, "H 2.18", 4.04, 4.47], [127.9, -1.63, 40.86, "F 3.29", 2.36, 5.64], [168.6, null, null, null, 2.55, 4.85], [249.6, null, null, null, 1.62, 4.47]]}}, "the_hardest_collision": {"about": "The step with the greatest force on the projectile, before anything had left. Its potential energy counts from the slab at rest and the projectile far away, and is a single point in each method on r²SCAN's structures.", "fs": 76.8, "depth_Å": -0.79, "nearest_atom": "F", "distance_Å": 1.64, "r²SCAN_force_eV_per_Å": 21.4, "the_projectile's_kinetic_energy_eV": 40.39, "potential_energy_eV": {"r²SCAN": 7.21, "r²SCAN+rVV10": 7.07, "PBEsol": 6.8, "RPBE": 7.74}, "the_methods'_spread": "0.94 eV, which is 2% of the impact's energy"}, "starting_structure": {"about": "36 atoms at and beneath the first contact, relaxed in r²SCAN. All places are in Cartesian Å, with x and y from the aim, and z from the host's top. The line of flight crosses x = y = 0 at z = 2.67.", "cell": [[-10.136, 10.854, 0.0], [-11.321, -10.854, 0.0], [0.0, 0.0, 22.8]], "r²SCAN_gap_on_these_k-points_eV": 4.48, "atoms": ["F -4.29 2.34 0.61", "N 1.28 -0.20 0.00", "F -3.66 -1.54 -0.37", "H -2.06 2.84 -0.58", "F -1.65 -5.65 -0.72", "H -1.74 0.68 -0.75", "Si -4.23 2.18 -0.97", "N -1.41 -0.26 -0.98", "H -1.80 -3.53 -0.99", "Si -8.36 0.56 -1.05", "N -2.57 2.37 -1.32", "Si 0.22 -0.36 -1.37", "N -5.17 0.78 -1.45", "Si -2.55 -1.38 -1.52", "H -5.17 -4.73 -1.72", "N -5.36 3.27 -1.73", "N -1.79 -2.87 -1.76", "Si -6.42 1.95 -1.86", "N -7.34 -0.63 -1.93", "N 0.69 -1.73 -2.31", "Si -5.65 -0.65 -2.41", "N -5.74 -4.95 -2.53", "Si -0.39 -2.98 -2.75", "N -5.34 -2.34 -2.86", "Si -2.07 2.64 -2.95", "N -3.25 -0.99 -3.03", "Si -6.42 -3.58 -3.28", "N -0.81 1.72 -3.71", "N -3.40 2.07 -3.86", "Si -3.94 -2.42 -3.90", "N -5.40 0.08 -4.03", "Si -3.72 0.37 -4.04", "N -3.09 -3.91 -4.27", "N -0.60 -2.65 -4.40", "N -2.61 0.09 -5.33", "N -4.26 -2.02 -5.58"]}, "run_times": ["r²SCAN relaxation in VASP, 2 runs (190 atoms): 3,212 to 3,741 s each on 32 vCPUs (AMD EPYC, Intel Xeon).", "single points of a free atom or molecule in VASP, in several spin states (r²SCAN) (1 atoms): 32 s on 16 vCPUs (AMD EPYC).", "a leg of a r²SCAN trajectory in VASP, 3 runs (191 atoms): 1,822 to 7,323 s each on 32 vCPUs (AMD EPYC, Intel Xeon).", "single points in VASP (r²SCAN, r²SCAN+rVV10, PBEsol, RPBE), 2 runs (190 to 191 atoms): 384 to 456 s each on 32 vCPUs (Intel Xeon).", "single points of a free atom or molecule in VASP, in several spin states (r²SCAN, r²SCAN+rVV10, PBEsol, RPBE) (1 atoms): 54 s on 16 vCPUs (AMD EPYC).", "r²SCAN relaxation in VASP, after an impact (190 atoms): 3,783 s on 32 vCPUs (AMD EPYC).", "r²SCAN single point in VASP, with Bader's charges by critic2 (190 atoms): 361 s on 32 vCPUs (AMD EPYC)."]}